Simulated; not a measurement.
{"formula": "LuCd2SbO6", "space_group": "R3", "property": "effective masses", "method": {"name": "r²SCAN without spin–orbit coupling or phonons, as the bare bands' conductivity masses, averaged over each edge's carriers at 300 K", "program": "The DFT code and BoltzTraP2 26.3.1", "known_error": "We have no test on bands as narrow as its holes', whose masses depend strongly on the functional, and whose real carriers often hop as small polarons, while in our tests the electrons' masses of 12 semiconductors were 8% off HSE06's."}, "notes": ["A carrier's mass is the harmonic mean over directions.", "The distance to the next band is the least at one k-point, among the states within 0.1 eV of the edge.", "r²SCAN puts lutetium's filled 4f level too high, so it may form the valence top here or mix into it, where a real crystal's doesn't.", "The remaining notes are on the crystal's structure and ground state.", "The gap of an oxide of Zn, Cd, In or tetravalent Sn in r²SCAN is often half the real one."], "structure": {"cell": {"a": 5.567, "c": 14.372}, "sites": [["Lu", "3a", 0, 0, 0], ["Cd", "3a", 0, 0, 0.2251], ["Cd", "3a", 0, 0, 0.7291], ["Sb", "3a", 0, 0, 0.5044], ["O", "9b", 0.0331, 0.6296, 0.2574], ["O", "9b", 0.0606, 0.3414, 0.0982]], "relaxed_in": "r²SCAN", "starting_structure": "a guess, made by putting other elements into another crystal's structure, and relaxing or resizing it with learned potentials"}, "values": {"electron_mass_mₑ": 0.28, "electron_masses_by_direction_mₑ": {"in the ab plane": 0.27, "along c": 0.3}, "electron_density_of_states_mass_mₑ": 0.28, "effective_density_of_conduction_states_at_300_K_per_cm3": 3.6e+18, "conduction_bottom_at": "Γ", "distance_to_the_next_conduction_band_eV": 3.13, "hole_mass_mₑ": 3.9, "hole_masses_by_direction_mₑ": {"in the ab plane": 3.3, "along c": 6.1}, "hole_density_of_states_mass_mₑ": 5.9, "effective_density_of_valence_states_at_300_K_per_cm3": 3.6e+20, "valence_top_at": "Γ", "distance_to_the_next_valence_band_eV": 0.0}, "ground_state": {"method": "r²SCAN", "program": "dft", "energy_above_hull_meV_per_atom": 0, "magnetic_order": "none"}, "run_times": {"this_property": ["r²SCAN single point with band energies, 4 runs (10 atoms, 4×4×4 k-mesh): from 11 s (bands at 1 k-point) to 43 s (bands at 85 k-points) on 4 vCPUs (Intel Xeon), summing to 1.8 min.", "r²SCAN single point with band energies, 3 runs (10 atoms, 4×4×4 k-mesh): from 10 s (bands at 320 k-points) to 34 s (bands at 278 k-points) on 16 vCPUs (Intel Xeon), summing to 61 s.", "BoltzTraP2, band interpolation and Boltzmann transport (10 atoms, 6 bands, 522 irreducible k-points): 34 s on 4 vCPUs (AMD EPYC).", "Together these used 26 vCPU-minutes."]}}